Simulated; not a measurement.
{"film": "amorphous In–Ga oxide (In:Ga = 1:2)", "defect": "an added N₂ molecule", "series": "N₂ molecules in amorphous In–Ga oxide (In:Ga = 1:2), from site to site", "method": "Plane-wave PAW DFT in our DFT code, at the one k-point (¼, ¼, ¼) and at the film's own fixed lattice. r²SCAN found the structures, with the middle of a smooth cutoff at 330 eV in the searches and then at 540 eV. HSE06, DD-PBE0 and HISS are single points at those structures, at 510 eV. DD-PBE0 has 1/ε∞ = 0.284 of exact exchange, by the film's calculated ε∞, and HISS is a double range-separated hybrid. An even number of electrons was relaxed without spin, and then tested for a lower magnetic state in r²SCAN, but not in the hybrids. \"HSE06, relaxed\" is no single point, but has each structure converged again in HSE06. At each charge DFT relaxed starting structures about the site. Where a first round of those gave a form of the wanted sort, with an even number of electrons, a learned potential proposed more. The lowest form of that sort was taken, which needn't be the lowest in the cell. Where hops were searched, it then settled, step by step, into any lower minimum that it reaches with its charge kept, either over less than 0.2 eV or, if that minimum is no hop away, by a way no higher than its lowest hop. The film wasn't annealed about it. Only whole, neutral N₂ was searched. The first starts lay within about 3.5 Å of the chosen O, and were followed wherever they relaxed to. No dispersion correction was added, which would lower a molecule's energy in the film. Its turning and rattling are treated as harmonic vibrations, which is crude in a wide void. A formation energy counts from the free molecule at rest. The edges are from a 2×2×2 mesh through Γ. Electrons that spread over more than a quarter of the atoms are the band's, and give no value. Atoms' charges and spins, lengths and harmonic wavenumbers are r²SCAN's, the last with all but the defect's own atoms held. A free energy adds the ideal gases, those atoms' modes and an O₂'s spin states, less the chosen O's three modes for each O of the film that those atoms include or replace, and no other change in the film's vibrations or edges. To see whether the glass itself had relaxed, each of r²SCAN's forms was undone and relaxed, which can miss a gain. A form one hop away wasn't, and may include one. It's the end of a hop that was recorded, and others may end lower. In, Ga and Zn count as bonded to O, F or N within 2.65, 2.35 and 2.5 Å, and to Cl within 0.35 more. Two anions are bonded within 2.1 Å, or 2.3 with Cl. A metal's count of O leaves out an added O₂. Its bond to O is broken or made if it passes that length by 0.15 Å on both sides. Coordinates are in Å from the middle of the defect's anions, or from the O that has most of a lone hole, as are a form's distances to the chosen site and to other forms. The film's change leaves out any atom that is added or taken out, with its bonds.", "film's_making": "The film is modelled by 8 cubic, periodic and stoichiometric cells of 180 atoms, with no surface and no hydrogen of their own. A learned potential cooled each from a melt, at 10 K/ps from 1,900 to 700 K, at no pressure. r²SCAN relaxed the cells to zero pressure, though a cube keeps a shear stress of about 1 GPa, and aged them: it put a vacancy (neutral, and +2) or a proton at each O, or a hydride beside each metal atom, relaxed, undid that and relaxed again, and kept any form that was over 0.04 eV lower with no O–O or metal–metal bond. A wider search can still find lower ones. A sputtered or ALD film isn't made so, and its structure may differ.", "known_errors": "At 30 sites of ten such defects in three compositions, r²SCAN's search was repeated with up to twice the starts and other random shakes. Of their 55 forms, 51 kept their energy within 0.05 eV. The other four differed by 0.3 to 0.5 eV (20 to 35% of r²SCAN's mean gap), two each way, so a search can miss a lower form. In cells four times as large, relaxed again in r²SCAN at the lower cutoff and with no new search, 55 formation energies moved by 0.13 eV, and 39 levels by 0.12 (root mean squares; both about 9% of that gap). Those of charged added O, of two holes and of two trapped electrons moved by up to 0.5. At the same structures, 16 r²SCAN levels differed in VASP by 0.04 eV, and 47 formation energies by 0.08 (root mean squares; 3 and 6% of that gap).", "lab_check": "No energy or level of this defect in an amorphous film was compared with a measurement, so those and their trends with composition are unchecked.", "cell": {"atoms": "In24 Ga48 O108", "side_Å": 13.04, "film's_density_g/cm³": 5.82}, "site": "cell 5, site 112, an O that was chosen beside its cell's widest void", "cell's_gap_eV": {"r²SCAN": 1.83, "HSE06": 2.89, "DD-PBE0": 3.92, "HISS": 3.87, "HSE06, relaxed": 2.94}, "charges": [{"charge": "0", "starting_structures": "27", "it_is": "an N₂ molecule", "bonds": ["N–N at 1.093 Å"], "its_anions": [{"atom": "N", "its_metals_(and_how_many_O_each_has)": "In at 2.55 Å (5 O)", "Bader_charge_e": -0.02}, {"atom": "N", "its_metals_(and_how_many_O_each_has)": "Ga at 2.12 Å (5 O)", "Bader_charge_e": -0.11}], "from_the_chosen_site_Å": 2.22, "film's_change": {"furthest_move": "In by 0.52 Å", "move_over_0.5_Å": "1 In", "bonds_made": "1 In–O"}, "atoms_within_3.5_Å_xyz": "N -0.01 0.42 -0.35; N 0.01 -0.42 0.35; O -2.09 1.56 0.11; O 0.71 -1.90 -1.67; Ga 0.24 -1.52 2.15; O 1.40 2.32 0.32; Ga -0.20 -0.58 -2.76; O -1.88 -0.60 -2.05; O 1.40 0.40 -2.55; Ga 2.30 -0.89 -1.60; O -0.91 -0.09 2.83; O 1.72 -0.11 2.43; In -0.59 2.89 -0.58; O 1.66 -2.29 1.15; O 3.06 -0.03 -0.18; Ga -3.02 0.12 -0.59; Ga -2.09 1.17 2.02; O -1.38 -2.55 1.61; In 1.20 2.11 2.42", "its_own_atoms'_wavenumbers_cm⁻¹": [2385, 334, 300, 275, 250, 208], "formation_energy_eV": {"r²SCAN": 1.81, "HSE06": 2.26, "DD-PBE0": 2.22, "HISS": 2.15, "HSE06, relaxed": 2.26}, "to_add_for_a_free_energy_eV": {"against": "1 bar of N₂", "100 °C": 0.66}}], "note_on_the_runs": "A run of rough relaxations has up to four, with the time of all and the steps of the longest.", "run_times": ["rough r²SCAN relaxations of a search, in our DFT code, 9 runs (180 to 182 atoms): 89 to 1,424 s each on 4 vCPUs (AMD EPYC, Intel Xeon).", "relaxations with a learned potential, and not DFT (182 atoms): 10 s on one shared H100.", "r²SCAN relaxation and single point, in our DFT code, 2 runs (180 to 182 atoms): 277 to 1,104 s each on 8 vCPUs (Intel Xeon).", "single points in HSE06, DD-PBE0, HISS, with the search for lower states, in our DFT code, 2 runs (180 to 182 atoms): 40 to 52 s each on one H100.", "HSE06 relaxation and single point, in our DFT code, 2 runs (180 to 182 atoms): 25 to 27 s each on one H100.", "r²SCAN force constants by finite differences, in our DFT code, 2 runs (180 to 182 atoms): 553 to 1,104 s each on 8 vCPUs (AMD EPYC, Intel Xeon).", "the molecule N₂ in each method, with its modes, in our DFT code (2 atoms): 132 s on 8 vCPUs (AMD EPYC).", "single points in r²SCAN, HSE06, DD-PBE0, HISS, with the search for lower states, in our DFT code (180 atoms): 138 s on one H100.", "single points in HSE06, with the search for lower states, in our DFT code (180 atoms): 41 s on one H100."]}